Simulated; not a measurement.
{"material": "Pna2₁ BeSiN₂(010) on Pnma Sr₂Ge(100)", "family": "junctions of semiconductors and insulators", "design": {"substrate": "Sr2Ge", "film": "BeSiN2", "fit": 1}, "method": "One abrupt interface between two stoichiometric slabs in vacuum, at 0 K, with the film strained to the substrate. Indices are on the axes of each space group's standard setting. Each crystal was relaxed beforehand in r²SCAN+rVV10 in VASP. The learned potential PET-MAD ranked its faces and endings, and with D3 chose the arrangement, and but for magnetic metals and some other magnets set the film's thinning and inner displacements and each slab's far face, which DFT holds as they are. r²SCAN+rVV10 in our DFT code (PAW, 480 eV, dipole correction) relaxed up to 6 Å on each side of the interface, and the same atoms of each slab alone, for up to three pairs of endings. The values are those of the pair with the highest work of separation less the cost of its two cuts, which is the potential's less what the bare slabs gain in DFT. Band edges are those of the unstrained bulk crystals in HSE06, plus any spin–orbit shift from r²SCAN in VASP, lined up by the atoms' potentials in each slab's middle, and followed to the interface along any field there.", "check_against_measurements": {"summary": "The valence offsets were compared with published measurements on 103 pairs, whatever face was measured, and the conduction offsets on 40, many of them derived from measured gaps. They were 0.91 and 0.93 eV off (root mean square). Half of the valence offsets were within 0.38 eV, but 19 missed by over 1 eV, and the worst by 3.9 eV. Sorted afterwards, those with a face that is said to be made neutral by a partly filled plane, or with a warning of a field, did no better than predicting no change, and those with a gap of over 6 eV were about 1.2 eV off. The work and the dipole are unchecked. About a fifth of the library was added after this comparison: most of its magnets, ordered alloys and semimetals, every crystal of over 24 atoms, and those with Pr, Nd or a noble gas.", "properties": {"valence offset": {"bar": "missed, with a mean error in a change of 0.92 eV, against a bar of 0.35 and 1.76 for predicting no change", "least_change_taken_as_resolved": "0.95 eV"}, "conduction offset": {"bar": "missed, with a mean error in a change of 0.70 eV, against a bar of 0.35 and 1.42 for predicting no change", "least_change_taken_as_resolved": "0.95 eV"}}}, "warnings": ["Nothing tests how far the two crystals would react in time, or whether this interface could be grown. Other faces, endings or oxygen contents can give very different values."], "substrate": {"formula": "Sr2Ge", "space_group": "Pnma", "lattice_lengths_A": [8.11, 5.14, 9.569], "face": "(100)", "cells_in_the_ending": 1, "outer_planes_before_relaxing": "Sr, Sr at 1.1 Å, Ge₂ at 1.9 Å, Sr at 2.7 Å", "on_the_relaxed_bare_face": "each element's outermost atom lies at a depth of 0.0 Å for Sr and 1.3 Å for Ge", "hse06_gap_eV": 0.78, "r2scan_rvv10_gap_without_spin_orbit_coupling_eV": 0.64, "spin_orbit_coupling_included": true, "bare_ionisation_energy_eV": 2.41, "bare_electron_affinity_eV": 1.63}, "film": {"formula": "BeSiN2", "space_group": "Pna2_1", "lattice_lengths_A": [4.969, 5.739, 4.672], "face": "(010)", "cells_in_the_ending": 1, "outer_planes_before_relaxing": "BeSiN₂, BeSiN₂ at 1.5 Å, BeSiN₂ at 2.9 Å", "on_the_relaxed_bare_face": "each element's outermost atom lies at a depth of 0.0 Å for N, 0.2 Å for Be and 0.2 Å for Si", "note": "The lattice lengths are the unstrained crystal's, and the bare levels the strained film's.", "hse06_gap_eV": 6.5, "r2scan_rvv10_gap_without_spin_orbit_coupling_eV": 5.76, "spin_orbit_coupling_included": false, "bare_ionisation_energy_eV": 7.8, "bare_electron_affinity_eV": 1.29}, "fit": "2 cells of BeSiN₂(010) on 1 of Sr₂Ge(100), with [100] along [010], in 49.2 Å² and 132 atoms; the film is strained by +3.4% and +2.4% in the plane and −0.9% along its normal", "values": {"valence_offset_eV": -3.32, "conduction_offset_eV": 2.4, "work_of_separation_J_per_m2": 1.48, "shortest_distance_across_A": 2.4, "interface_dipole_eV": 2.06, "alignment": "straddling (type I), with the lower conduction edge in Sr₂Ge and the higher valence edge in Sr₂Ge"}, "standard_errors": {}, "definitions": {"valence_offset_eV": "The film's valence edge less the substrate's.", "conduction_offset_eV": "The film's conduction edge less the substrate's.", "work_of_separation_J_per_m2": "The energy to part the interface into two relaxed slabs, with the film still strained.", "shortest_distance_across_A": "The shortest distance between an atom of the substrate and one of the film.", "interface_dipole_eV": "How far joining raises the film's levels against the substrate's, from where a common vacuum level puts them."}, "search": ["the learned potential PET-MAD, with D3's dispersion, relaxed 32 placings of 2 pairs of endings, and has a work of separation of 1.54 J/m² for this one", "Sr₂Ge ends, before relaxing and in one cell of its face, in Sr, Sr at 1.1 Å, Ge₂ at 1.9 Å, Sr at 2.7 Å", "BeSiN₂ ends, before relaxing and in one cell of its face, in BeSiN₂, BeSiN₂ at 1.5 Å, BeSiN₂ at 2.9 Å"], "other_endings": ["in the same DFT with BeSiN₂ ending in another arrangement of the same planes, which ranks 0.18 J/m² behind: valence offset −3.48 eV, conduction offset +2.24 eV, dipole +1.99 eV and work of separation 1.26 J/m², with a bare ionisation energy of 7.88 eV for BeSiN₂ and N–Sr nearest across (its joined cell's furthest atom, of Sr, moved 0.87 Å)"], "bonding": "shortest distance across 2.40 Å (N–Sr, the film's atom first); contacts within 1.17 times their covalent radii and 0.7 Å of both atoms' shortest: N–Sr 10.2 per nm² at 2.40–3.08 Å, Si–Ge 2.0 per nm² at 2.59 Å, Be–Sr 8.1 per nm² at 2.70–3.10 Å, Si–Sr 4.1 per nm² at 3.06–3.21 Å", "structure": {"cell_A": [[5.14, 0.0, 0.0], [0.0, 9.569, 0.0], [0.0, 0.0, 53.76]], "symbols": "Sr Sr Ge Ge Sr Sr Sr Sr Ge Ge Sr Sr Sr Sr Ge Ge Sr Sr Sr Sr Ge Ge Sr Sr Sr Sr Ge Ge Sr Sr Sr Sr Ge Ge Sr Sr N Si Be N N Be Si N N Si Be N N Be Si N N Si Be N N Be Si N N Si Be N N Be Si N N Si Be N N Be Si N N Si Be N N Be Si N N Si Be N N Be Si N N Si Be N N Be Si N N Si Be N N Be Si N N Si Be N N Be Si N N Si Be N N Be Si N N Si Be N N Be Si N", "substrate_atoms": 36, "positions_from_the_learned_potential_A": [[1.29, 7.73, 6.87], [1.28, 3.78, 7.36], [3.86, 5.86, 8.1], [1.29, 0.98, 8.58], [3.86, 9.0, 9.23], [3.86, 3.12, 10.2], [1.29, 6.47, 10.57], [1.28, 0.75, 11.73], [3.86, 8.6, 12.43], [1.29, 3.81, 12.49], [3.86, 5.54, 13.26], [3.86, 1.68, 14.34], [1.29, 7.89, 14.64], [1.29, 4.03, 15.72], [3.86, 5.76, 16.49], [1.29, 0.97, 16.54], [3.86, 8.82, 17.31], [3.86, 3.11, 18.39], [1.29, 6.46, 18.69], [1.29, 0.75, 19.78], [3.86, 8.6, 20.54], [1.29, 3.81, 20.6], [3.86, 5.54, 21.37], [3.86, 1.68, 22.45], [1.29, 7.89, 22.75], [1.29, 4.03, 23.83], [3.86, 5.76, 24.6], [1.29, 0.97, 24.65], [3.82, 8.8, 25.46], [3.98, 3.06, 26.42], [1.39, 6.37, 26.9], [1.19, 0.54, 28.06], [3.55, 8.5, 28.57], [1.81, 3.68, 28.61], [3.85, 5.69, 29.8], [4.02, 1.72, 30.04], [2.93, 9.07, 46.89], [3.07, 1.11, 46.66], [4.36, 8.35, 46.69], [4.52, 1.94, 46.83], [1.98, 1.87, 45.58], [2.01, 8.45, 45.62], [0.34, 1.27, 45.54], [0.3, 9.07, 45.51], [4.66, 1.88, 44.09], [4.62, 8.45, 44.07], [2.92, 1.26, 44.03], [2.95, 9.02, 44.05], [0.38, 9.01, 42.69], [0.33, 1.28, 42.67], [2.05, 8.45, 42.67], [2.08, 1.88, 42.65], [2.89, 9.07, 41.26], [2.92, 1.27, 41.24], [4.63, 8.45, 41.25], [4.59, 1.84, 41.22], [2.02, 1.84, 39.84], [2.07, 8.45, 39.83], [0.36, 1.26, 39.83], [0.32, 9.06, 39.81], [4.65, 1.88, 38.43], [4.61, 8.45, 38.4], [2.9, 1.27, 38.41], [2.94, 9.01, 38.39], [0.38, 9.01, 37.0], [0.33, 1.28, 36.98], [2.05, 8.45, 36.98], [2.08, 1.88, 36.96], [2.9, 9.06, 35.57], [2.93, 1.26, 35.58], [4.64, 8.46, 35.57], [4.59, 1.84, 35.56], [2.03, 1.84, 34.19], [2.09, 8.44, 34.12], [0.36, 1.27, 34.21], [0.35, 9.07, 34.12], [4.67, 1.89, 32.74], [4.71, 8.46, 32.66], [2.93, 1.26, 32.75], [3.06, 9.02, 32.59], [0.55, 9.11, 31.37], [0.79, 1.08, 31.81], [2.13, 8.36, 31.2], [2.05, 1.89, 31.4], [2.93, 4.29, 46.89], [3.07, 5.9, 46.66], [4.36, 3.56, 46.69], [4.52, 6.72, 46.83], [1.98, 6.65, 45.58], [2.01, 3.66, 45.62], [0.34, 6.06, 45.54], [0.3, 4.28, 45.51], [4.66, 6.67, 44.09], [4.62, 3.66, 44.07], [2.92, 6.04, 44.03], [2.95, 4.24, 44.05], [0.38, 4.23, 42.69], [0.33, 6.06, 42.67], [2.05, 3.66, 42.67], [2.08, 6.67, 42.65], [2.89, 4.28, 41.26], [2.92, 6.05, 41.24], [4.63, 3.66, 41.25], [4.59, 6.62, 41.22], [2.02, 6.62, 39.84], [2.07, 3.66, 39.83], [0.36, 6.05, 39.83], [0.32, 4.28, 39.81], [4.65, 6.67, 38.43], [4.61, 3.66, 38.4], [2.9, 6.06, 38.41], [2.94, 4.23, 38.39], [0.38, 4.23, 37.0], [0.33, 6.06, 36.98], [2.05, 3.66, 36.98], [2.08, 6.67, 36.96], [2.89, 4.28, 35.56], [2.93, 6.05, 35.57], [4.63, 3.68, 35.59], [4.59, 6.64, 35.55], [2.04, 6.62, 34.17], [2.05, 3.66, 34.13], [0.36, 6.06, 34.19], [0.3, 4.29, 34.16], [4.7, 6.68, 32.73], [4.59, 3.69, 32.75], [2.92, 6.07, 32.71], [2.93, 4.24, 32.6], [0.34, 4.33, 31.42], [0.73, 5.94, 31.73], [1.89, 3.58, 31.22], [2.08, 6.66, 31.33]], "relaxed_positions_A": [[1.29, 7.73, 6.87], [1.28, 3.78, 7.36], [3.86, 5.86, 8.1], [1.29, 0.98, 8.58], [3.86, 9.0, 9.23], [3.86, 3.12, 10.2], [1.29, 6.47, 10.57], [1.28, 0.75, 11.73], [3.86, 8.6, 12.43], [1.29, 3.81, 12.49], [3.86, 5.54, 13.26], [3.86, 1.68, 14.34], [1.29, 7.89, 14.64], [1.29, 4.03, 15.72], [3.86, 5.76, 16.49], [1.29, 0.97, 16.54], [3.86, 8.82, 17.31], [3.86, 3.11, 18.39], [1.29, 6.46, 18.69], [1.29, 0.75, 19.78], [3.86, 8.6, 20.54], [1.29, 3.81, 20.6], [3.86, 5.54, 21.37], [3.86, 1.68, 22.45], [1.29, 7.89, 22.75], [1.29, 4.03, 23.83], [3.86, 5.76, 24.6], [1.29, 0.97, 24.65], [3.81, 8.78, 25.51], [3.95, 3.07, 26.41], [1.39, 6.37, 26.92], [1.17, 0.54, 27.98], [3.5, 8.47, 28.61], [1.79, 3.66, 28.62], [3.87, 5.65, 29.76], [4.01, 1.71, 30.01], [2.95, 9.07, 46.91], [3.09, 1.1, 46.68], [4.39, 8.34, 46.71], [4.54, 1.93, 46.84], [2.0, 1.86, 45.6], [2.03, 8.44, 45.64], [0.36, 1.26, 45.56], [0.32, 9.06, 45.53], [4.68, 1.88, 44.11], [4.64, 8.44, 44.09], [2.94, 1.25, 44.05], [2.97, 9.02, 44.07], [0.4, 9.01, 42.71], [0.35, 1.27, 42.69], [2.07, 8.44, 42.69], [2.1, 1.88, 42.67], [2.91, 9.06, 41.28], [2.94, 1.26, 41.26], [4.65, 8.44, 41.27], [4.61, 1.83, 41.24], [2.04, 1.83, 39.86], [2.09, 8.44, 39.84], [0.38, 1.26, 39.85], [0.34, 9.06, 39.83], [4.67, 1.87, 38.45], [4.63, 8.44, 38.42], [2.92, 1.27, 38.43], [2.96, 9.01, 38.41], [0.4, 9.0, 37.02], [0.35, 1.27, 37.0], [2.07, 8.44, 37.0], [2.1, 1.88, 36.98], [2.92, 9.05, 35.59], [2.94, 1.25, 35.59], [4.66, 8.44, 35.57], [4.61, 1.83, 35.57], [2.05, 1.82, 34.2], [2.12, 8.44, 34.11], [0.37, 1.25, 34.21], [0.37, 9.05, 34.14], [4.7, 1.88, 32.75], [4.73, 8.45, 32.66], [2.95, 1.24, 32.74], [3.07, 9.01, 32.6], [0.57, 9.1, 31.38], [0.8, 1.08, 31.79], [2.16, 8.34, 31.17], [2.08, 1.88, 31.42], [2.95, 4.28, 46.91], [3.09, 5.89, 46.68], [4.39, 3.56, 46.71], [4.54, 6.71, 46.84], [2.0, 6.64, 45.6], [2.03, 3.66, 45.64], [0.36, 6.05, 45.56], [0.32, 4.28, 45.53], [4.68, 6.66, 44.11], [4.64, 3.65, 44.09], [2.94, 6.04, 44.05], [2.97, 4.23, 44.07], [0.4, 4.22, 42.71], [0.35, 6.06, 42.69], [2.07, 3.66, 42.69], [2.1, 6.66, 42.67], [2.91, 4.28, 41.28], [2.94, 6.04, 41.26], [4.65, 3.66, 41.27], [4.61, 6.61, 41.24], [2.04, 6.62, 39.86], [2.09, 3.65, 39.84], [0.38, 6.04, 39.85], [0.34, 4.27, 39.83], [4.67, 6.66, 38.45], [4.63, 3.66, 38.42], [2.92, 6.05, 38.43], [2.96, 4.22, 38.41], [0.4, 4.22, 37.02], [0.35, 6.06, 37.0], [2.07, 3.66, 37.0], [2.1, 6.66, 36.98], [2.91, 4.27, 35.59], [2.94, 6.04, 35.58], [4.65, 3.67, 35.59], [4.61, 6.62, 35.57], [2.05, 6.61, 34.19], [2.06, 3.66, 34.13], [0.38, 6.05, 34.2], [0.32, 4.28, 34.18], [4.73, 6.67, 32.73], [4.61, 3.68, 32.76], [2.95, 6.05, 32.7], [2.95, 4.23, 32.62], [0.36, 4.32, 31.44], [0.74, 5.93, 31.72], [1.91, 3.57, 31.21], [2.11, 6.64, 31.33]], "largest_force_eV_per_A": 0.067}, "run_times": ["structure search with the learned potential PET-MAD and D3 (132 atoms): 518 s on 16 vCPUs (AMD EPYC).", "r²SCAN+rVV10 potentials and edges of a bulk crystal in our DFT code, 2 runs (12 to 16 atoms): 6 to 7 s each on 16 vCPUs (AMD EPYC).", "HSE06 band edges of a bulk crystal in our DFT code, 2 runs (12 to 16 atoms): 7 to 15 s each on 16 vCPUs (AMD EPYC, Intel Xeon).", "r²SCAN+rVV10 relaxation of a slab in our DFT code, 5 runs (36 to 132 atoms): 35 to 506 s each on 16 vCPUs (AMD EPYC, Intel Xeon).", "r²SCAN+rVV10 single point of a slab in our DFT code, 5 runs (36 to 132 atoms): 14 to 146 s each on 16 vCPUs (AMD EPYC, Intel Xeon)."]}